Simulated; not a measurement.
{"property": "cleavage", "host": "Ga2O3", "host_structure": "β-gallia-type", "plane": "(0 1 0)", "series": ["The cleavage of β-gallia-type Ga2O3", "The cleavage of β-gallia-type crystals on (0 1 0)"], "definition": "The work of separation is the energy to part the crystal at a cut, per unit area, and so is the sum of the two new faces' energies. The rigid one moves the two sides apart with no atom relaxed, and the traction is its slope with the opening. The rigid values are those of the cut that is given, which of those that were tried is the weakest rigidly, without spin. The relaxed ones are those of the slab's own cut, which relaxes lower, and to which any reconstruction, or start that names no cut, belongs. The lowest work also counts any wider cell that was searched. Griffith's toughness is the stress intensity at which a sharp mode-I crack on this plane releases the lowest work, by anisotropic elasticity in plane strain. It is given as a range over the directions of the crack's front. It leaves out lattice trapping and plastic flow, so a ductile metal's real toughness is far higher. The z axis is the plane's normal, so a slab's upper face is (0 1 0).", "method": "r²SCAN in VASP 6.6.1 (a patched build), on 90 atoms that are 13.7 Å thick, in a cell of 5.82 × 12.27 Å at 76°, with about 12.5 Å of vacuum once they're apart. The learned potential PET-MAD ranked 21 cuts of the plane's own cell, and searched the lowest for other forms, in 136 relaxations from shakes and bursts of heat. No wider cell was searched. r²SCAN then relaxed the starts that are listed, and every value and structure here is DFT's. No atom was added or removed, and a reconstruction of a longer period would be missed. Forms in which N or O pairs as in a molecule were left out, where there was any other. Proposed forms in which a layer peels off were left out, since in a metastable crystal they begin another phase. So were clean faces on which the search's heat or hard shakes had put an atom on another element's site, or sunk one metal below another, which takes diffusion. The slab's middle, with 20 of its atoms, was held as in the crystal. The rest was relaxed on 3 k-points, and the energy is on 7 k-points, with Gaussian smearing of 0.07 eV and, where its faces differ, a dipole correction. A relaxation had that only if the slab has a gap and its two vacuum levels differ by over 1 eV. The closed cell has the same points in the plane, and its cut was opened by lengthening its third vector. All values are from plane waves to 600 eV and the PAW datasets Ga_h and O_GW_new. Stresses were corrected for the basis's Pulay stress. Moments, parallel on each face, were tried on the atoms that lose bonds, in the rigid cut and in any low slab with a gap under 0.6 eV. A magnetic state is given if it's over 4 meV lower, so where moments are just setting in, a traction can be too high by a few per cent of the peak. PBEsol and r²SCAN+rVV10 repeated the key energies, and the traction at r²SCAN's peak, as single points on its structures, strained to their own lattices, but for r²SCAN+rVV10, which is on r²SCAN's. The other functionals had the starting moments of r²SCAN's magnetic states, and tried no others. Bader's charges are from critic2. Neighbours are listed out to 2.25 Å, or to 1.22 times the nearest one's distance if that is more, and gaps are those on the k-mesh. There is no spin–orbit coupling, zero-point motion or temperature.", "known_errors": "On the cases calculated so far, the main method missed its check against published measurements, most of them taken from abstracts or at second hand: Griffith's toughness was off by 31% (0.18 MPa√m) at the median of 37 measured planes of brittle crystals, and too low in 25, and the order was right in 92% of the pairs whose measurements differ by over 30%. The plane of lowest toughness was one that is seen to cleave most readily in 36 of 47 crystals. In a sample of planes, a finer k-mesh or a thicker slab moved the work by under 1%, but by 3% where a face reconstructs deeply. Single points in a second code, our DFT code, on the same structures gave most works within 2%, and all within about 4%. With dispersion a slab still attracts its images: twice the vacuum raised such functionals' works by up to 0.013 J/m², which is 3% of a layered crystal's. A harder search of the wider cells was then added wherever a wider form competes, except in metallic elements, but such a plane may have a still lower one. The traction is that of the cut of the lowest rigid work, and on the learned potential another cut's peak is over 10% lower in 4% of planes.", "doubts": ["Some of these results are doubtful; see the notes after them."], "rigid_work_of_separation_J_per_m2": {"r2SCAN": 5.01, "PBEsol": 4.65, "r2SCAN+rVV10": 5.42}, "relaxed_work_of_separation_J_per_m2": {"r2SCAN": 3.16, "PBEsol": 2.87, "r2SCAN+rVV10": 3.63}, "agreement_on_the_lowest_work": "The methods span 0.76 J/m², or 24% of their mean size.", "peak_traction_GPa": {"r2SCAN": 39.5, "PBEsol": 37.1, "r2SCAN+rVV10": 40.8}, "agreement_on_the_traction": "The methods span 3.7 GPa, or 9% of their mean size.", "opening_at_the_peak_r2SCAN_ang": 0.45, "Griffith_toughness_r2SCAN_MPa_sqrt_m": [0.85, 0.94], "stiffness_along_the_normal_r2SCAN_GPa": 354, "cut": {"bonds_broken_in_the_cell": "4 Ga–O of 1.84 Å, 4 Ga–O of 1.95 Å, 4 Ga–O of 2.08 Å", "outermost_atoms": "4 Ga + 6 O on both faces", "gap_between_its_atomic_planes_ang": 1.52, "bonds_broken_per_nm2": 17.3, "rigid_work_per_broken_bond_r2SCAN_eV": 1.81}, "perfect_crystal_r2SCAN": {"space_group": "C2/m (12)", "conventional_cell_to_which_the_indices_refer": {"a_ang": 12.273, "b_ang": 3.045, "c_ang": 5.818, "beta": 103.79}, "gap_eV": 2.96, "atoms": [{"element": "Ga", "neighbours_ang": "3 O at 1.840, 1 O at 1.871", "bader_charge_e": 1.91}, {"element": "Ga", "neighbours_ang": "3 O at 1.945, 1 O at 2.016, 2 O at 2.078", "bader_charge_e": 2.0}, {"element": "O", "neighbours_ang": "1 Ga at 1.837, 2 Ga at 1.947", "bader_charge_e": -1.3}, {"element": "O", "neighbours_ang": "1 Ga at 1.871, 1 Ga at 2.016, 2 Ga at 2.078", "bader_charge_e": -1.31}, {"element": "O", "neighbours_ang": "2 Ga at 1.841, 1 Ga at 1.941", "bader_charge_e": -1.3}]}, "rigid_opening_r2SCAN": {"columns": ["opening_ang", "energy_J_per_m2", "traction_GPa", "gap_eV"], "rows": ["0 | 0.0 | 0.02 | 2.98", "0.15 | 0.2 | 24.6 | 2.69", "0.3 | 0.665 | 35.3 | 2.37", "0.45 | 1.237 | 39.5 | 2.06", "0.6 | 1.82 | 38.1 | 1.75", "0.8 | 2.53 | 32.8 | 1.37", "1.05 | 3.249 | 25.3 | 0.96", "1.4 | 3.95 | 15.7 | 0.53", "1.9 | 4.503 | 7.4 | 0.18", "2.6 | 4.827 | 2.74 | 0.07", "3.6 | 4.963 | 1.32 | 0.06", "apart | 5.013 | – | 0.07"]}, "starts_on_the_coarser_mesh_r2SCAN": [{"start": "the rigid cut", "ended": "unconverged"}, {"start": "the rigid cut", "cut": {"bonds_broken_in_the_cell": "4 Ga–O of 1.84 Å, 4 Ga–O of 1.95 Å, 4 Ga–O of 2.08 Å", "outermost_atoms": "4 Ga + 6 O on both faces", "gap_between_its_atomic_planes_ang": 1.52}, "work_J_per_m2": 3.52}, {"start": "the rigid cut", "cut": {"bonds_broken_in_the_cell": "4 Ga–O of 1.84 Å, 4 Ga–O of 1.95 Å, 4 Ga–O of 2.08 Å", "outermost_atoms": "2 Ga + 3 O on both faces", "shape": "it shares one atomic plane's atoms between the sides"}, "work_J_per_m2": 3.8}, {"start": "the potential's lowest", "work_J_per_m2": 3.16, "ended": "as the one given"}, {"start": "the potential's lowest", "cut": {"bonds_broken_in_the_cell": "4 Ga–O of 1.84 Å, 4 Ga–O of 1.95 Å, 4 Ga–O of 2.08 Å", "outermost_atoms": "2 Ga + 3 O on both faces", "shape": "it shares one atomic plane's atoms between the sides"}, "work_J_per_m2": 3.44}, {"start": "a shake of the best", "work_J_per_m2": 3.16}], "relaxed_slab_r2SCAN": {"its_own_cut": {"bonds_broken_in_the_cell": "6 Ga–O of 1.84 Å, 4 Ga–O of 1.95 Å, 4 Ga–O of 2.08 Å", "outermost_atoms": "2 Ga + 3 O on both faces", "shape": "it shares one atomic plane's atoms between the sides"}, "slab_gap_eV": 2.59, "ionisation_energy_of_the_highest_filled_level_which_may_be_a_surface_state_eV": 7.24, "outermost_atoms_of_either_face": [{"element": "O", "depth_ang": 0.0, "moved_outwards_ang": 0.15, "moved_sideways_ang": 0.64, "neighbours_ang": "1 Ga at 1.797, 1 Ga at 1.825", "bader_charge_e": -1.23}, {"element": "O", "depth_ang": 0.11, "moved_outwards_ang": 0.05, "moved_sideways_ang": 0.64, "neighbours_ang": "2 Ga at 1.889, 1 Ga at 2.085", "bader_charge_e": -1.26}, {"element": "O", "depth_ang": 0.21, "moved_outwards_ang": -0.06, "moved_sideways_ang": 2.14, "neighbours_ang": "1 Ga at 1.785, 1 Ga at 1.820", "bader_charge_e": -1.21}, {"element": "Ga", "depth_ang": 0.43, "moved_outwards_ang": -0.28, "moved_sideways_ang": 0.68, "neighbours_ang": "1 O at 1.797, 2 O at 1.886, 1 O at 1.907", "bader_charge_e": 1.89}, {"element": "Ga", "depth_ang": 0.6, "moved_outwards_ang": -0.44, "moved_sideways_ang": 1.39, "neighbours_ang": "1 O at 1.820, 1 O at 1.868, 2 O at 1.897", "bader_charge_e": 1.92}], "structure": {"cell_ang": [[5.818, 0.0, 0.0], [2.893, 11.92, 0.0], [0.0, 0.0, 26.2]], "atoms_ang": ["Ga -6.011 11.403 6.695", "Ga -2.339 6.746 7.708", "Ga -5.250 8.000 6.529", "Ga -3.538 10.057 7.620", "O -4.626 16.855 7.527", "O -3.673 1.161 6.308", "O -5.052 9.846 6.203", "O -3.523 8.132 7.277", "O -4.488 11.736 7.785", "O -5.233 6.256 6.097", "Ga -8.575 17.125 7.529", "Ga -4.266 12.938 9.148", "Ga -7.117 14.027 7.731", "Ga -5.705 16.136 9.154", "O -5.973 21.740 9.468", "O -6.686 7.904 7.781", "O -7.250 15.867 7.833", "O -5.708 14.127 9.071", "O -5.941 18.036 9.314", "O -7.578 10.824 7.532", "Ga -10.163 22.566 9.368", "Ga -5.884 18.993 10.847", "Ga -8.836 19.779 9.510", "Ga -7.246 21.997 10.840", "O -7.464 27.895 10.745", "O -8.379 13.654 9.126", "O -8.577 21.680 9.446", "O -7.461 19.926 10.916", "O -7.293 23.952 10.771", "O -8.609 17.904 9.299", "Ga -11.638 28.730 10.775", "Ga -7.308 24.920 12.340", "Ga -10.306 25.725 10.818", "Ga -8.679 27.909 12.340", "O -8.930 33.798 12.340", "O -10.101 19.854 10.898", "O -10.077 27.682 10.787", "O -8.899 25.905 12.340", "O -8.814 29.845 12.340", "O -10.093 23.791 10.780", "Ga -13.136 34.679 12.340", "Ga -8.771 30.880 13.862", "Ga -11.765 31.690 12.340", "Ga -10.142 33.869 13.862", "O -10.393 39.758 13.862", "O -11.514 25.801 12.340", "O -11.545 33.694 12.340", "O -10.361 31.865 13.862", "O -10.276 35.805 13.862", "O -11.630 29.754 12.340", "Ga -14.599 40.638 13.862", "Ga -10.268 36.829 15.428", "Ga -13.228 37.650 13.862", "Ga -11.600 39.834 15.385", "O -11.806 45.705 15.304", "O -12.976 31.761 13.862", "O -13.008 39.654 13.862", "O -11.830 37.877 15.416", "O -11.814 41.768 15.423", "O -13.093 35.714 13.862", "Ga -16.023 46.566 15.356", "Ga -11.743 42.992 16.835", "Ga -14.660 43.561 15.363", "Ga -13.070 45.780 16.692", "O -13.528 51.905 17.076", "O -14.442 37.664 15.457", "O -14.445 45.633 15.287", "O -13.330 43.879 16.756", "O -13.298 47.655 16.904", "O -14.613 41.606 15.432", "Ga -17.641 52.621 17.055", "Ga -13.331 48.434 18.673", "Ga -16.201 49.423 17.049", "Ga -14.790 51.532 18.472", "O -15.220 57.654 18.422", "O -15.934 43.818 16.735", "O -16.198 51.432 17.131", "O -14.657 49.691 18.369", "O -14.329 54.735 18.670", "O -15.966 47.522 16.888", "Ga -19.567 58.813 18.495", "Ga -15.896 54.156 19.507", "Ga -18.369 55.502 18.582", "Ga -16.656 57.559 19.673", "O -18.233 64.398 19.894", "O -17.281 48.703 18.676", "O -18.384 57.426 18.925", "O -16.854 55.712 19.999", "O -16.674 59.303 20.106", "O -17.418 53.823 18.417"]}}, "notes_on_the_results": {"doubts": ["One of the structures that were tried didn't converge, or ran out of time, so a lower one may have been missed.", "The clean slab's relaxation reaches its held middle, whose bonds changed by up to 3.0% and whose forces reach 0.9 eV/Å. So a thicker slab may give a lower work.", "Even in the plane's own cell, the clean faces are a reconstruction that the search found, and which may need heat to form. Relaxed as they were cut, their work without spin is 0.36 J/m², or 11%, higher."]}, "run_times": ["r²SCAN relaxation of the crystal, in VASP (10 atoms): 668 s on 32 vCPUs (AMD EPYC).", "a search of cuts and their faces on the learned potential PET-MAD (90 atoms): 1,494 s on 16 vCPUs (AMD EPYC).", "r²SCAN relaxation of a slab, in VASP, 4 runs (90 atoms): 4,231 to 20,995 s each on 32 vCPUs (AMD EPYC, Intel Xeon).", "r²SCAN relaxation of a slab, from a shake, in VASP (90 atoms): 6,550 s on 32 vCPUs (AMD EPYC).", "r²SCAN single point of a slab, in VASP, 5 runs (90 atoms): 1,382 to 5,861 s each on 32 vCPUs (AMD EPYC).", "r²SCAN single point of the closed cell, in VASP (90 atoms): 1,294 s on 32 vCPUs (Intel Xeon).", "r²SCAN single point of a partly opened cut, in VASP, 10 runs (90 atoms): 816 to 5,376 s each on 32 vCPUs (AMD EPYC).", "PBEsol relaxation of the crystal, in VASP (10 atoms): 133 s on 32 vCPUs (AMD EPYC).", "PBEsol single point of the closed cell, in VASP (90 atoms): 364 s on 32 vCPUs (Intel Xeon).", "PBEsol single point of a slab, in VASP, 2 runs (90 atoms): 1,149 to 2,401 s each on 32 vCPUs (AMD EPYC, Intel Xeon).", "PBEsol single point of a partly opened cut, in VASP (90 atoms): 493 s on 32 vCPUs (AMD EPYC).", "r²SCAN+rVV10 single point of the closed cell, in VASP (90 atoms): 1,018 s on 32 vCPUs (AMD EPYC).", "r²SCAN+rVV10 single point of a slab, in VASP, 2 runs (90 atoms): 2,123 to 3,928 s each on 32 vCPUs (AMD EPYC).", "r²SCAN+rVV10 single point of a partly opened cut, in VASP (90 atoms): 1,756 s on 32 vCPUs (AMD EPYC).", "r²SCAN phonons and stiffness of the unstrained crystal, in VASP (30 atoms): 4,075 s on 32 vCPUs (Intel Xeon)."]}